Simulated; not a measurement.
{"material": "Cmcm Ta₃N₅(110) on R-3m B₆O(01-12)", "family": "junctions of semiconductors and insulators", "design": {"substrate": "B6O", "film": "Ta3N5", "fit": 1}, "method": "One abrupt interface between two stoichiometric slabs in vacuum, at 0 K, with the film strained to the substrate. Indices are on the axes of each space group's standard setting. Each crystal was relaxed beforehand in r²SCAN+rVV10 in VASP. The learned potential PET-MAD ranked its faces and endings, and with D3 chose the arrangement, and but for magnetic metals and some other magnets set the film's thinning and inner displacements and each slab's far face, which DFT holds as they are. r²SCAN+rVV10 in our DFT code (PAW, 480 eV, dipole correction) relaxed up to 6 Å on each side of the interface, and the same atoms of each slab alone, for up to three pairs of endings. The values are those of the pair with the highest work of separation less the cost of its two cuts, which is the potential's less what the bare slabs gain in DFT. Band edges are those of the unstrained bulk crystals in HSE06, plus any spin–orbit shift from r²SCAN in VASP, lined up by the atoms' potentials in each slab's middle, and followed to the interface along any field there.", "check_against_measurements": {"summary": "The valence offsets were compared with published measurements on 103 pairs, whatever face was measured, and the conduction offsets on 40, many of them derived from measured gaps. They were 0.91 and 0.93 eV off (root mean square). Half of the valence offsets were within 0.38 eV, but 19 missed by over 1 eV, and the worst by 3.9 eV. Sorted afterwards, those with a face that is said to be made neutral by a partly filled plane, or with a warning of a field, did no better than predicting no change, and those with a gap of over 6 eV were about 1.2 eV off. The work and the dipole are unchecked. About a fifth of the library was added after this comparison: most of its magnets, ordered alloys and semimetals, every crystal of over 24 atoms, and those with Pr, Nd or a noble gas.", "properties": {"valence offset": {"bar": "missed, with a mean error in a change of 0.92 eV, against a bar of 0.35 and 1.76 for predicting no change", "least_change_taken_as_resolved": "0.95 eV"}, "conduction offset": {"bar": "missed, with a mean error in a change of 0.70 eV, against a bar of 0.35 and 1.42 for predicting no change", "least_change_taken_as_resolved": "0.95 eV"}}}, "known_limit": "Our DFT code often warns that a k-mesh, which is shifted off Γ, lacks the crystal's symmetry. For 107 bulk crystals with that warning, the HSE06 gaps were within 0.1 eV of VASP's. Its effect on the slabs is untested.", "warnings": ["Nothing tests how far the two crystals would react in time, or whether this interface could be grown. Other faces, endings or oxygen contents can give very different values."], "substrate": {"formula": "B6O", "space_group": "R-3m", "lattice_lengths_A": [5.373, 5.373, 12.259], "face": "(01-12)", "cells_in_the_ending": 1, "outer_planes_before_relaxing": "B₃, O at 0.6 Å, B₂ at 1.0 Å, B₂ at 1.5 Å", "on_the_relaxed_bare_face": "each element's outermost atom lies at a depth of 0.0 Å for B and 0.5 Å for O", "hse06_gap_eV": 2.8, "r2scan_rvv10_gap_without_spin_orbit_coupling_eV": 2.11, "spin_orbit_coupling_included": false, "bare_ionisation_energy_eV": 6.37, "bare_electron_affinity_eV": 3.56}, "film": {"formula": "Ta3N5", "space_group": "Cmcm", "lattice_lengths_A": [3.874, 10.24, 10.272], "face": "(110)", "cells_in_the_ending": 1, "outer_planes_before_relaxing": "N₃, Ta₃ at 0.6 Å, N₂ at 0.9 Å, N₂ at 1.3 Å", "on_the_relaxed_bare_face": "each element's outermost atom lies at a depth of 0.0 Å for N and 0.5 Å for Ta", "note": "The lattice lengths are the unstrained crystal's, and the bare levels the strained film's.", "hse06_gap_eV": 2.24, "r2scan_rvv10_gap_without_spin_orbit_coupling_eV": 1.58, "spin_orbit_coupling_included": true, "bare_ionisation_energy_eV": 6.17, "bare_electron_affinity_eV": 3.93}, "fit": "1 cell of Ta₃N₅(110) on 2 of B₆O(01-12), with [1-10] along [2-1-10], in 55.1 Å² and 252 atoms; the film is strained by −0.1% and −1.9% in the plane and +1.2% along its normal", "values": {"valence_offset_eV": -0.43, "conduction_offset_eV": -1.0, "work_of_separation_J_per_m2": 2.48, "shortest_distance_across_A": 1.49, "interface_dipole_eV": -0.63, "alignment": "staggered (type II), with the lower conduction edge in Ta₃N₅ and the higher valence edge in B₆O"}, "standard_errors": {}, "definitions": {"valence_offset_eV": "The film's valence edge less the substrate's.", "conduction_offset_eV": "The film's conduction edge less the substrate's.", "work_of_separation_J_per_m2": "The energy to part the interface into two relaxed slabs, with the film still strained.", "shortest_distance_across_A": "The shortest distance between an atom of the substrate and one of the film.", "interface_dipole_eV": "How far joining raises the film's levels against the substrate's, from where a common vacuum level puts them."}, "search": ["the learned potential PET-MAD, with D3's dispersion, relaxed 32 placings, and has a work of separation of 3.04 J/m² for this one", "B₆O ends, before relaxing and in one cell of its face, in B₃, O at 0.6 Å, B₂ at 1.0 Å, B₂ at 1.5 Å", "Ta₃N₅ ends, before relaxing and in one cell of its face, in N₃, Ta₃ at 0.6 Å, N₂ at 0.9 Å, N₂ at 1.3 Å"], "other_endings": [], "bonding": "shortest distance across 1.49 Å (N–B, the film's atom first); contacts within 1.17 times their covalent radii and 0.7 Å of both atoms' shortest: N–B 9.1 per nm² at 1.49–1.54 Å, Ta–O 5.4 per nm² at 2.17–2.60 Å, Ta–B 3.6 per nm² at 2.45–2.84 Å", "structure": {"cell_A": [[0.0, 5.373, 0.0], [-10.261, 0.0, 0.0], [0.0, 0.0, 56.0]], "symbols": "B B B O B B B B B B O B B B B B B O B B B B B B O B B B B B B O B B B B B B O B B B B B B O B B B B B B O B B B B B B O B B B B B B O B B B B B B O B B B B B B O B B B B B B O B B B B B B O B B B B B B O B B B B B B O B B B B B B O B B B B B B O B B B B B B O B B B B B B O B B B N N N Ta Ta Ta N N N N Ta Ta Ta N N N N N N Ta Ta Ta N N N N Ta Ta Ta N N N N N N Ta Ta Ta N N N N Ta Ta Ta N N N N N N Ta Ta Ta N N N N Ta Ta Ta N N N N N N Ta Ta Ta N N N N Ta Ta Ta N N N N N N Ta Ta Ta N N N N Ta Ta Ta N N N N N N Ta Ta Ta N N N N Ta Ta Ta N N N", "substrate_atoms": 140, "positions_from_the_learned_potential_A": [[-4.26, 2.69, 6.58], [-2.88, 1.88, 6.84], [-2.88, 3.5, 6.85], [-5.01, 0.0, 7.15], [-4.39, 1.2, 7.51], [-4.39, 4.17, 7.51], [-1.82, 2.69, 7.94], [-0.18, 2.69, 7.97], [-2.81, 4.12, 8.45], [-2.81, 1.25, 8.44], [-2.19, 0.0, 8.9], [-4.35, 3.56, 9.21], [-4.35, 1.81, 9.21], [-2.84, 2.69, 9.46], [-1.47, 0.0, 10.19], [-5.08, 4.48, 10.42], [-5.08, 0.9, 10.42], [-2.13, 2.69, 10.77], [-1.49, 3.96, 11.21], [-1.49, 1.41, 11.21], [-4.15, 0.0, 11.65], [-2.47, 0.0, 11.68], [-5.12, 1.41, 12.12], [-5.12, 3.96, 12.12], [-4.5, 2.69, 12.57], [-1.53, 0.89, 12.91], [-1.53, 4.48, 12.91], [-0.02, 0.0, 13.16], [-3.79, 2.69, 13.88], [-2.27, 1.8, 14.13], [-2.27, 3.58, 14.13], [-4.44, 0.0, 14.47], [-3.81, 1.27, 14.92], [-3.81, 4.1, 14.92], [-1.34, 2.69, 15.36], [-4.78, 2.69, 15.39], [-2.31, 4.1, 15.83], [-2.31, 1.27, 15.83], [-1.69, 0.0, 16.28], [-3.85, 3.58, 16.62], [-3.85, 1.8, 16.62], [-2.33, 2.69, 16.87], [-0.98, 0.0, 17.59], [-4.59, 4.48, 17.83], [-4.59, 0.89, 17.83], [-1.62, 2.69, 18.18], [-1.0, 3.96, 18.62], [-1.0, 1.41, 18.62], [-3.66, 0.0, 19.06], [-1.97, 0.0, 19.1], [-4.63, 1.41, 19.53], [-4.63, 3.96, 19.53], [-4.0, 2.68, 19.98], [-1.04, 0.91, 20.33], [-1.05, 4.5, 20.31], [-4.65, 0.02, 20.57], [-3.3, 2.71, 21.29], [-1.75, 1.85, 21.55], [-1.79, 3.63, 21.52], [-3.94, 0.06, 21.87], [-3.28, 1.33, 22.34], [-3.35, 4.14, 22.3], [-0.84, 2.79, 22.77], [-4.3, 2.7, 22.81], [-1.85, 4.22, 23.19], [-1.75, 1.38, 23.23], [-1.23, 0.07, 23.69], [-3.44, 3.71, 23.98], [-3.21, 1.92, 24.04], [-1.82, 2.93, 24.29], [-9.39, 2.69, 6.58], [-8.01, 1.88, 6.84], [-8.01, 3.5, 6.85], [-10.14, 0.0, 7.15], [-9.52, 1.2, 7.51], [-9.52, 4.17, 7.51], [-6.95, 2.69, 7.94], [-5.31, 2.69, 7.97], [-7.94, 4.12, 8.45], [-7.94, 1.25, 8.44], [-7.32, 0.0, 8.9], [-9.48, 3.56, 9.21], [-9.48, 1.81, 9.21], [-7.97, 2.69, 9.46], [-6.6, 0.0, 10.19], [-10.21, 4.48, 10.42], [-10.21, 0.9, 10.42], [-7.26, 2.69, 10.77], [-6.62, 3.96, 11.21], [-6.62, 1.41, 11.21], [-9.28, 0.0, 11.65], [-7.6, 0.0, 11.68], [-10.25, 1.41, 12.12], [-10.25, 3.96, 12.12], [-9.63, 2.69, 12.57], [-6.66, 0.89, 12.91], [-6.66, 4.48, 12.91], [-5.15, 0.0, 13.16], [-8.92, 2.69, 13.88], [-7.4, 1.8, 14.13], [-7.4, 3.58, 14.13], [-9.57, 0.0, 14.47], [-8.94, 1.27, 14.92], [-8.94, 4.1, 14.92], [-6.47, 2.69, 15.36], [-9.91, 2.69, 15.39], [-7.44, 4.1, 15.83], [-7.44, 1.27, 15.83], [-6.82, 0.0, 16.28], [-8.98, 3.58, 16.62], [-8.98, 1.8, 16.62], [-7.46, 2.69, 16.87], [-6.11, 0.0, 17.59], [-9.72, 4.48, 17.83], [-9.72, 0.89, 17.83], [-6.75, 2.69, 18.18], [-6.13, 3.96, 18.62], [-6.13, 1.41, 18.62], [-8.79, 0.0, 19.06], [-7.1, 0.0, 19.1], [-9.76, 1.41, 19.53], [-9.76, 3.96, 19.53], [-9.14, 2.69, 19.98], [-6.18, 0.87, 20.3], [-6.17, 4.47, 20.33], [-9.8, 5.36, 20.56], [-8.43, 2.66, 21.28], [-6.94, 1.74, 21.49], [-6.91, 3.53, 21.55], [-9.1, 5.32, 21.89], [-8.48, 1.22, 22.28], [-8.43, 4.06, 22.36], [-5.99, 2.57, 22.73], [-9.43, 2.71, 22.78], [-6.91, 4.0, 23.28], [-6.95, 1.11, 23.12], [-6.31, 5.26, 23.69], [-8.42, 3.5, 24.1], [-8.6, 1.76, 23.95], [-6.88, 2.42, 24.24], [-0.96, 3.9, 49.42], [-4.57, 3.89, 49.42], [-7.89, 4.61, 49.12], [-2.76, 4.73, 48.9], [-5.97, 5.24, 48.71], [-9.82, 5.24, 48.71], [-1.47, 0.91, 48.58], [-4.06, 0.91, 48.6], [-9.24, 1.78, 48.2], [-6.54, 1.77, 48.19], [-4.7, 2.52, 47.9], [-0.82, 2.53, 47.91], [-7.89, 3.1, 47.63], [-2.76, 3.6, 47.37], [-9.71, 4.29, 47.11], [-6.08, 4.29, 47.11], [-0.96, 2.37, 45.79], [-4.56, 2.37, 45.79], [-7.9, 3.03, 45.53], [-2.76, 3.4, 45.34], [-5.94, 4.01, 45.11], [-9.84, 4.01, 45.12], [-1.42, 4.83, 44.75], [-4.1, 4.83, 44.76], [-9.23, 0.35, 44.47], [-6.55, 0.34, 44.44], [-4.71, 1.16, 44.13], [-0.82, 1.17, 44.14], [-7.9, 1.77, 43.91], [-2.76, 2.14, 43.77], [-9.7, 2.83, 43.51], [-6.09, 2.83, 43.51], [-0.95, 1.02, 42.11], [-4.56, 1.01, 42.11], [-7.89, 1.7, 41.85], [-2.76, 2.07, 41.71], [-5.95, 2.68, 41.48], [-9.83, 2.68, 41.48], [-1.42, 3.49, 41.15], [-4.1, 3.5, 41.17], [-9.23, 4.38, 40.8], [-6.55, 4.37, 40.78], [-4.71, 5.19, 40.46], [-0.82, 5.2, 40.47], [-7.9, 0.43, 40.24], [-2.76, 0.8, 40.1], [-9.7, 1.48, 39.84], [-6.09, 1.48, 39.84], [-0.95, 5.05, 38.44], [-4.56, 5.04, 38.44], [-7.89, 0.36, 38.18], [-2.76, 0.73, 38.04], [-5.95, 1.33, 37.82], [-9.83, 1.33, 37.81], [-1.42, 2.15, 37.48], [-4.1, 2.15, 37.5], [-9.23, 3.03, 37.13], [-6.55, 3.02, 37.11], [-4.71, 3.85, 36.79], [-0.82, 3.85, 36.8], [-7.9, 4.45, 36.57], [-2.76, 4.82, 36.43], [-9.7, 0.14, 36.17], [-6.09, 0.14, 36.17], [-0.95, 3.7, 34.77], [-4.56, 3.7, 34.77], [-7.89, 4.38, 34.51], [-2.76, 4.75, 34.37], [-5.95, 5.36, 34.15], [-9.83, 5.36, 34.14], [-1.42, 0.8, 33.81], [-4.1, 0.81, 33.83], [-9.23, 1.69, 33.46], [-6.55, 1.68, 33.44], [-4.71, 2.5, 33.13], [-0.82, 2.51, 33.13], [-7.9, 3.11, 32.91], [-2.76, 3.48, 32.76], [-9.7, 4.17, 32.5], [-6.09, 4.17, 32.51], [-0.95, 2.36, 31.1], [-4.56, 2.35, 31.1], [-7.89, 3.04, 30.84], [-2.76, 3.41, 30.7], [-5.95, 4.02, 30.48], [-9.83, 4.01, 30.48], [-1.42, 4.84, 30.1], [-4.1, 4.82, 30.16], [-9.25, 0.38, 29.85], [-6.54, 0.33, 29.77], [-4.68, 1.14, 29.47], [-0.84, 1.18, 29.44], [-7.92, 1.75, 29.31], [-2.71, 2.14, 29.08], [-9.75, 2.91, 28.71], [-6.08, 2.77, 28.94], [-0.91, 0.9, 27.28], [-4.48, 1.02, 27.45], [-7.92, 1.66, 27.29], [-2.8, 2.11, 27.02], [-5.77, 2.78, 27.01], [-9.85, 2.59, 26.74], [-1.34, 3.19, 25.72], [-3.98, 3.66, 26.7], [-8.99, 4.07, 25.42], [-6.45, 4.5, 26.46], [-4.66, 5.18, 25.58], [-0.49, 5.16, 25.68], [-7.65, 0.48, 25.82], [-3.25, 1.1, 25.28], [-9.45, 1.23, 25.07], [-6.1, 1.73, 25.36]], "relaxed_positions_A": [[-4.26, 2.69, 6.58], [-2.88, 1.88, 6.84], [-2.88, 3.5, 6.85], [-5.01, 0.0, 7.15], [-4.39, 1.2, 7.51], [-4.39, 4.17, 7.51], [-1.82, 2.69, 7.94], [-0.18, 2.69, 7.97], [-2.81, 4.12, 8.45], [-2.81, 1.25, 8.44], [-2.19, 0.0, 8.9], [-4.35, 3.56, 9.21], [-4.35, 1.81, 9.21], [-2.84, 2.69, 9.46], [-1.47, 0.0, 10.19], [-5.08, 4.48, 10.42], [-5.08, 0.9, 10.42], [-2.13, 2.69, 10.77], [-1.49, 3.96, 11.21], [-1.49, 1.41, 11.21], [-4.15, 0.0, 11.65], [-2.47, 0.0, 11.68], [-5.12, 1.41, 12.12], [-5.12, 3.96, 12.12], [-4.5, 2.69, 12.57], [-1.53, 0.89, 12.91], [-1.53, 4.48, 12.91], [-0.02, 0.0, 13.16], [-3.79, 2.69, 13.88], [-2.27, 1.8, 14.13], [-2.27, 3.58, 14.13], [-4.44, 0.0, 14.47], [-3.81, 1.27, 14.92], [-3.81, 4.1, 14.92], [-1.34, 2.69, 15.36], [-4.78, 2.69, 15.39], [-2.31, 4.1, 15.83], [-2.31, 1.27, 15.83], [-1.69, 0.0, 16.28], [-3.85, 3.58, 16.62], [-3.85, 1.8, 16.62], [-2.33, 2.69, 16.87], [-0.98, 0.0, 17.59], [-4.59, 4.48, 17.83], [-4.59, 0.89, 17.83], [-1.62, 2.69, 18.18], [-1.0, 3.96, 18.62], [-1.0, 1.41, 18.62], [-3.66, 0.0, 19.06], [-1.97, 0.0, 19.1], [-4.63, 1.41, 19.53], [-4.63, 3.96, 19.53], [-4.0, 2.68, 19.99], [-1.03, 0.9, 20.33], [-1.04, 4.49, 20.32], [-4.65, 0.01, 20.57], [-3.29, 2.7, 21.31], [-1.75, 1.83, 21.58], [-1.78, 3.61, 21.55], [-3.93, 0.04, 21.88], [-3.28, 1.3, 22.36], [-3.34, 4.13, 22.32], [-0.83, 2.78, 22.81], [-4.29, 2.68, 22.83], [-1.84, 4.21, 23.22], [-1.74, 1.34, 23.28], [-1.22, 0.05, 23.76], [-3.42, 3.69, 24.0], [-3.21, 1.9, 24.07], [-1.81, 2.9, 24.33], [-9.39, 2.69, 6.58], [-8.01, 1.88, 6.84], [-8.01, 3.5, 6.85], [-10.14, 0.0, 7.15], [-9.52, 1.2, 7.51], [-9.52, 4.17, 7.51], [-6.95, 2.69, 7.94], [-5.31, 2.69, 7.97], [-7.94, 4.12, 8.45], [-7.94, 1.25, 8.44], [-7.32, 0.0, 8.9], [-9.48, 3.56, 9.21], [-9.48, 1.81, 9.21], [-7.97, 2.69, 9.46], [-6.6, 0.0, 10.19], [-10.21, 4.48, 10.42], [-10.21, 0.9, 10.42], [-7.26, 2.69, 10.77], [-6.62, 3.96, 11.21], [-6.62, 1.41, 11.21], [-9.28, 0.0, 11.65], [-7.6, 0.0, 11.68], [-10.25, 1.41, 12.12], [-10.25, 3.96, 12.12], [-9.63, 2.69, 12.57], [-6.66, 0.89, 12.91], [-6.66, 4.48, 12.91], [-5.15, 0.0, 13.16], [-8.92, 2.69, 13.88], [-7.4, 1.8, 14.13], [-7.4, 3.58, 14.13], [-9.57, 0.0, 14.47], [-8.94, 1.27, 14.92], [-8.94, 4.1, 14.92], [-6.47, 2.69, 15.36], [-9.91, 2.69, 15.39], [-7.44, 4.1, 15.83], [-7.44, 1.27, 15.83], [-6.82, 0.0, 16.28], [-8.98, 3.58, 16.62], [-8.98, 1.8, 16.62], [-7.46, 2.69, 16.87], [-6.11, 0.0, 17.59], [-9.72, 4.48, 17.83], [-9.72, 0.89, 17.83], [-6.75, 2.69, 18.18], [-6.13, 3.96, 18.62], [-6.13, 1.41, 18.62], [-8.79, 0.0, 19.06], [-7.1, 0.0, 19.1], [-9.76, 1.41, 19.53], [-9.76, 3.96, 19.53], [-9.14, 2.69, 19.98], [-6.17, 0.88, 20.3], [-6.16, 4.47, 20.33], [-9.79, 5.36, 20.57], [-8.43, 2.68, 21.29], [-6.93, 1.77, 21.49], [-6.9, 3.55, 21.55], [-9.09, 5.34, 21.88], [-8.47, 1.24, 22.29], [-8.42, 4.09, 22.35], [-5.98, 2.6, 22.74], [-9.41, 2.73, 22.79], [-6.9, 4.04, 23.26], [-6.94, 1.14, 23.13], [-6.32, 5.3, 23.69], [-8.39, 3.53, 24.11], [-8.59, 1.79, 23.98], [-6.87, 2.48, 24.25], [-0.93, 3.88, 49.5], [-4.54, 3.88, 49.5], [-7.86, 4.59, 49.2], [-2.74, 4.71, 48.98], [-5.94, 5.22, 48.79], [-9.79, 5.22, 48.79], [-1.44, 0.89, 48.66], [-4.03, 0.9, 48.68], [-9.22, 1.76, 48.29], [-6.51, 1.75, 48.27], [-4.68, 2.51, 47.99], [-0.79, 2.51, 47.99], [-7.87, 3.08, 47.71], [-2.74, 3.58, 47.46], [-9.68, 4.27, 47.19], [-6.05, 4.27, 47.19], [-0.93, 2.36, 45.87], [-4.54, 2.35, 45.87], [-7.87, 3.02, 45.61], [-2.73, 3.39, 45.42], [-5.91, 3.99, 45.2], [-9.82, 4.0, 45.2], [-1.39, 4.81, 44.83], [-4.07, 4.81, 44.84], [-9.2, 0.34, 44.55], [-6.52, 0.33, 44.53], [-4.68, 1.15, 44.21], [-0.79, 1.15, 44.22], [-7.87, 1.76, 43.99], [-2.73, 2.13, 43.85], [-9.67, 2.81, 43.59], [-6.06, 2.81, 43.59], [-0.92, 1.0, 42.19], [-4.53, 1.0, 42.19], [-7.86, 1.68, 41.93], [-2.73, 2.06, 41.79], [-5.92, 2.66, 41.57], [-9.81, 2.66, 41.56], [-1.39, 3.48, 41.23], [-4.08, 3.48, 41.25], [-9.2, 4.36, 40.88], [-6.52, 4.35, 40.86], [-4.68, 5.18, 40.54], [-0.79, 5.18, 40.55], [-7.87, 0.41, 40.32], [-2.73, 0.78, 40.18], [-9.67, 1.47, 39.92], [-6.06, 1.47, 39.92], [-0.92, 5.03, 38.52], [-4.53, 5.02, 38.52], [-7.86, 0.34, 38.26], [-2.73, 0.71, 38.12], [-5.92, 1.32, 37.9], [-9.81, 1.31, 37.89], [-1.39, 2.13, 37.56], [-4.08, 2.14, 37.58], [-9.2, 3.02, 37.21], [-6.52, 3.01, 37.19], [-4.68, 3.83, 36.88], [-0.79, 3.84, 36.88], [-7.87, 4.44, 36.66], [-2.73, 4.81, 36.51], [-9.67, 0.12, 36.25], [-6.06, 0.12, 36.26], [-0.92, 3.69, 34.85], [-4.53, 3.68, 34.85], [-7.86, 4.37, 34.59], [-2.73, 4.74, 34.45], [-5.92, 5.34, 34.23], [-9.81, 5.34, 34.23], [-1.39, 0.79, 33.89], [-4.08, 0.79, 33.91], [-9.2, 1.67, 33.54], [-6.52, 1.66, 33.52], [-4.68, 2.48, 33.21], [-0.79, 2.49, 33.21], [-7.87, 3.09, 32.99], [-2.73, 3.46, 32.85], [-9.67, 4.15, 32.58], [-6.06, 4.15, 32.59], [-0.92, 2.34, 31.18], [-4.53, 2.33, 31.18], [-7.86, 3.02, 30.92], [-2.73, 3.39, 30.79], [-5.92, 4.0, 30.56], [-9.81, 3.99, 30.56], [-1.39, 4.82, 30.19], [-4.07, 4.8, 30.22], [-9.22, 0.35, 29.92], [-6.52, 0.31, 29.86], [-4.66, 1.13, 29.55], [-0.81, 1.16, 29.49], [-7.9, 1.72, 29.38], [-2.68, 2.11, 29.17], [-9.71, 2.85, 28.84], [-6.07, 2.77, 29.02], [-0.89, 0.95, 27.34], [-4.51, 1.08, 27.54], [-7.85, 1.64, 27.38], [-2.78, 2.08, 27.06], [-5.76, 2.8, 27.09], [-9.86, 2.71, 26.77], [-1.33, 3.2, 25.75], [-3.93, 3.67, 26.79], [-8.95, 4.1, 25.41], [-6.39, 4.5, 26.4], [-4.59, 5.11, 25.62], [-0.42, 5.15, 25.76], [-7.58, 0.58, 25.84], [-3.28, 1.14, 25.34], [-9.4, 1.31, 25.15], [-6.09, 1.84, 25.38]], "largest_force_eV_per_A": 0.076}, "run_times": ["structure search with the learned potential PET-MAD and D3 (252 atoms): 728 s on 16 vCPUs (AMD EPYC).", "r²SCAN+rVV10 potentials and edges of a bulk crystal in our DFT code, 2 runs (14 to 16 atoms): 4 to 6 s each on 16 vCPUs (AMD EPYC).", "HSE06 band edges of a bulk crystal in our DFT code, 2 runs (14 to 16 atoms): 8 to 13 s each on 16 vCPUs (AMD EPYC, Intel Xeon).", "r²SCAN+rVV10 relaxation of a slab in our DFT code, 3 runs (112 to 252 atoms): 106 to 846 s each on 16 vCPUs (AMD EPYC, Intel Xeon).", "r²SCAN+rVV10 single point of a slab in our DFT code, 3 runs (112 to 252 atoms): 32 to 154 s each on 16 vCPUs (AMD EPYC)."]}